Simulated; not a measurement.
{"what": "One Ar atom of 25 eV hits bare amorphous Al₂O₃, along the normal, as an ion from a plasma would", "aimed_at": "point 1 of an evenly scattered sequence", "series": "Other records change one of the energy, the projectile, the angle, the aim and the surface.", "method": "Born–Oppenheimer dynamics on r²SCAN forces from plane-wave PAW DFT in VASP, at a cutoff of 400 eV, with the PAW files Al_GW, O_GW_new, H_GW and Ar_GW, the Γ point, Gaussian smearing of 0.08 eV and no dipole correction. Our script moved the atoms by velocity Verlet, with a varying time step. The slab was relaxed in r²SCAN, to forces of 0.03 eV/Å, and starts at rest, with no thermal or zero-point motion. The Ar arrives as a neutral atom with 25 eV far from the surface, and stands for an ion that has been neutralised on its way in. The atoms at the slab's back are on weak springs, with friction and a mass of at least 16 daltons, so that they take up the shock as a deep solid would. Atoms over 6.0 Å to the side of the first contact have a weaker friction, which takes up what would have spread sideways, unless the projectile has touched them or they're off their sites. Spin-polarised states are tried as atoms come loose. They're also tried every 70 steps while a bond is broken. If a trial's state is lower, and the atom or group that gains the moment is loose, that gets the difference back as motion, having been pulled back by too high a state. Otherwise the difference is lost. Whatever comes clear of the slab is taken out of the cell, and its energy is corrected for the rest of its way by calculating it and the slab apart. The run ends 60 fs after the last atom had 1 eV or was on its way out, or at a limit of time or steps. It goes on for up to 510 fs after the hardest collision while a halogen, or a projectile heavier than He, is driven in and most of the energy is potential, since it may then rebound. If a bond has changed, an atom other than H is over 2 Å from its place, or the slab has gained or lost an atom, it's then relaxed with its back held, which is a sudden quench.", "surface": "The slab was cut from a glass that the learned potential PET-MAD-S 1.6 quenched from the melt, and that r²SCAN+rVV10 relaxed to zero stress. Its lower part is held, and carries three split water molecules. That potential placed the water, and annealed the slab, and r²SCAN+rVV10 then chose among several forms. This is one patch of 1.1 nm² of one glass, whose sites differ from each other and from other patches'. For this impact it was repeated sideways, to 2 times the area. The cell is Al₇₂O₁₁₄H₁₂, over 222 Å², and 10.1 Å thick. Here only 60 atoms count as its back, and the rest are free.", "known_errors": "This is one trajectory, and no yield or mean. The first collision changes smoothly with the aim and the energy, but what leaves and what damage stays can change wholly with a shift of a few tenths of an Å, as a real surface's vibrations would bring. The surface is undamaged, where one under a plasma is soon disordered. The electrons stay in their ground state, so an ion's neutralisation energy and any heating of the electrons are left out. Along the part of its path that lies no more than 1 Å outside the slab, Lindhard and Scharff's formula puts the projectile's loss to them at 0.6 eV (2% of its energy), which is only a rough guide for so slow an atom, and ignores the slab's gap, which should lessen it. The usual cells' sizes and frictions were tested with the learned potential NEP89 and a ZBL repulsion, on 780 impacts of Ar at 25 to 75 eV on 13 surfaces, against cells of about 800 to 1,500 atoms, which for the amorphous ones were wider but no deeper. The projectile's fate was the same in 97%, and the energy that it kept differed by a mean 0.4% of the impact's. Where either cell lost an atom off its top, both lost as many in about 70%. The counts of broken bonds differed by 28% of their mean. This sort of impact hasn't been checked against measurements.", "depths": "Depths count down from the host's top, which is the highest atom of its own elements in the slab at rest, outside any loose molecule, and are negative above that. Bonds are judged by distance.", "first_atoms_near_the_line_of_flight_in_r²SCAN": [{"atom": "O", "depth_Å": 0.64, "off_the_line_by_Å": 0.79, "bonded_to": "3 Al", "its_shortest_bond_Å": 1.7, "Bader_charge_e": -1.64}, {"atom": "Al", "depth_Å": 1.16, "off_the_line_by_Å": 0.88, "bonded_to": "4 O", "its_shortest_bond_Å": 1.69, "Bader_charge_e": 2.46}, {"atom": "O", "depth_Å": 1.85, "off_the_line_by_Å": 1.96, "bonded_to": "3 Al", "its_shortest_bond_Å": 1.75, "Bader_charge_e": -1.66}, {"atom": "O", "depth_Å": 2.64, "off_the_line_by_Å": 1.13, "bonded_to": "3 Al", "its_shortest_bond_Å": 1.78, "Bader_charge_e": -1.68}], "outcome_in_r²SCAN": "The Ar is reflected, and keeps 1.69 eV (6.8% of its energy). Nothing else leaves within 242 fs. Once relaxed, atoms of the slab that have moved by over 1 Å: 2 Al and 3 O (the deepest began 4.1 Å beneath the host's top). The furthest move is 1.41 Å. Bonds between its remaining atoms that are broken: 5 Al–O. New ones: 7 Al–O (1.80 to 2.18 Å).", "the_trajectory_in_r²SCAN": {"fs": 242, "steps": 104, "the_projectile's_greatest_depth_Å": 0.04, "its_closest_approaches_Å": {"Al": 1.62, "O": 1.72}, "what_came_clear": [{"what": "Ar", "through": "the top", "clear_after_fs": 182, "kinetic_energy_far_away_eV": 1.69, "degrees_from_the_normal": 52, "turned_by_degrees": 128, "cost_of_the_rest_of_its_way_when_taken_out_eV": 0.02}], "greatest_kinetic_energy_of_one_of_the_slab's_atoms_eV": {"Al": {"in_the_trajectory": 6.29, "from_a_head-on_collision_of_two_free_atoms": 24.06}, "O": {"in_the_trajectory": 5.34, "from_a_head-on_collision_of_two_free_atoms": 20.42}}, "where_the_energy_is_at_the_end_eV": {"the_motion_of_all_that_left": 1.69, "the_motion_of_all_that_stayed": 7.57, "potential_energy": 8.22, "taken_up_by_friction": 7.97, "lost_by_the_total's_error": -0.46}, "some_steps": {"columns": ["fs", "the projectile's depth, Å", "its kinetic energy, eV", "its nearest atom, Å", "the slab's kinetic energy, eV", "the potential energy, eV"], "rows": [[1.2, -2.62, 25.02, "O 3.36", 0.0, -0.02], [7.1, -1.97, 24.86, "O 2.73", 0.0, 0.14], [13.1, -1.32, 23.38, "O 2.14", 0.06, 1.56], [19.5, -0.68, 16.38, "O 1.74", 1.98, 6.66], [27.5, -0.14, 4.54, "Al 1.62", 7.02, 13.51], [31.0, -0.03, 1.76, "Al 1.68", 10.09, 13.19], [56.5, -0.09, 1.54, "O 2.75", 10.36, 13.24], [78.0, -0.39, 1.67, "O 2.82", 11.27, 11.78], [99.2, -0.74, 1.71, "O 3.14", 9.96, 12.35], [122.4, -1.14, 1.71, "O 3.23", 9.1, 12.39], [143.9, -1.52, 1.72, "O 3.32", 10.31, 10.16], [167.0, -1.93, 1.72, "O 3.70", 8.97, 10.31], [209.0, null, null, null, 7.8, 9.55]]}}, "the_hardest_collision": {"about": "The step with the greatest force on the projectile, before anything had left. Its potential energy counts from the slab at rest and the projectile far away, and is a single point in each method on r²SCAN's structures.", "fs": 27.5, "depth_Å": -0.14, "nearest_atom": "Al", "distance_Å": 1.62, "r²SCAN_force_eV_per_Å": 28.3, "the_projectile's_kinetic_energy_eV": 4.54, "potential_energy_eV": {"r²SCAN": 13.51, "r²SCAN+rVV10": 13.35, "PBEsol": 13.12, "RPBE": 14.43}, "the_methods'_spread": "1.31 eV, which is 5% of the impact's energy"}, "afterwards": {"about": "The slab was relaxed in r²SCAN to forces of 0.06 eV/Å, which can leave a few tenths of an eV of strain. The lasting energy is that of this slab, and of each atom or group that was taken out, relaxed and at rest, over the untouched slab's and the free projectile's. The other methods' are single points on r²SCAN's structures.", "lasting_energy_eV (negative is downhill)": {"r²SCAN": 1.47, "r²SCAN+rVV10": 1.39, "PBEsol": 1.33, "RPBE": 1.91}, "methods_on_its_sign": "they agree", "starting_places_with_no_like_atom_within_1_Å": "2 Al and 3 O", "the_furthest_moves_of_over_1_Å": ["O from 0.19 0.77 -0.64 to 0.42 0.89 -2.03", "Al from 0.23 -0.84 -1.16 to 0.60 -0.84 -2.47", "Al from -0.39 -1.63 -4.06 to -0.37 -2.44 -4.99", "O from 0.04 2.35 -2.57 to -0.41 3.27 -3.03", "O from 0.17 -2.50 -0.84 to 0.99 -2.32 -1.43"]}, "starting_structure": {"about": "36 atoms at and beneath the first contact, relaxed in r²SCAN. All places are in Cartesian Å, with x and y from the aim, and z from the host's top. The line of flight crosses x = y = 0 at z = 2.01.", "cell": [[10.29, 10.699, 0.0], [-10.437, 10.699, 0.0], [0.0, 0.0, 24.1]], "r²SCAN_gap_on_these_k-points_eV": 4.3, "atoms": ["O 0.27 3.35 0.00", "Al 1.85 3.52 -0.49", "O 0.19 0.77 -0.64", "O 0.17 -2.50 -0.84", "Al -0.78 2.26 -0.93", "Al 0.23 -0.84 -1.16", "O -2.41 1.19 -1.18", "O -2.06 3.61 -1.22", "O 4.82 0.41 -1.23", "O 2.57 2.11 -1.27", "O -2.15 -4.29 -1.46", "O -3.50 -1.66 -1.58", "Al 4.25 1.92 -1.69", "Al -3.38 2.59 -1.72", "Al -3.65 -3.42 -1.72", "O 1.86 -0.60 -1.85", "Al -0.64 -3.52 -1.92", "Al 1.38 1.15 -2.18", "Al -2.57 -0.20 -2.24", "Al -5.00 -0.83 -2.25", "O 2.71 -3.84 -2.51", "Al 2.47 -2.09 -2.54", "O 0.04 2.35 -2.57", "O -0.90 -0.68 -2.64", "O 4.22 -1.97 -2.85", "O -3.92 0.02 -3.39", "O -3.30 2.49 -3.44", "O 1.99 3.90 -3.51", "O -1.23 -3.11 -3.60", "O 1.29 -2.09 -3.89", "Al -0.39 -1.63 -4.06", "O 1.67 1.14 -4.08", "Al 0.45 2.56 -4.30", "O -1.22 2.08 -4.96", "Al 2.84 0.54 -5.31", "O -0.87 -0.90 -5.54"]}, "run_times": ["r²SCAN relaxation in VASP (198 atoms): 1,789 s on 32 vCPUs (AMD EPYC).", "single points of a free atom or molecule in VASP, in several spin states (r²SCAN) (1 atoms): 32 s on 16 vCPUs (AMD EPYC).", "a leg of a r²SCAN trajectory in VASP, 3 runs (199 atoms): 664 to 7,417 s each on 32 vCPUs (AMD EPYC).", "single points in VASP (r²SCAN, r²SCAN+rVV10, PBEsol, RPBE), 3 runs (198 to 199 atoms): 379 to 734 s each on 32 vCPUs (AMD EPYC, Intel Xeon).", "single points of a free atom or molecule in VASP, in several spin states (r²SCAN, r²SCAN+rVV10, PBEsol, RPBE) (1 atoms): 54 s on 16 vCPUs (AMD EPYC).", "r²SCAN relaxation in VASP, after an impact (198 atoms): 3,005 s on 32 vCPUs (Intel Xeon).", "r²SCAN single point in VASP, with Bader's charges by critic2 (198 atoms): 412 s on 32 vCPUs (AMD EPYC)."]}